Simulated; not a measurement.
{"material": "P-3m1 La₂O₃(0001) on I-42d ZnCN₂(110)", "family": "junctions of semiconductors and insulators", "design": {"substrate": "ZnCN2", "film": "La2O3", "fit": 1}, "method": "One abrupt interface between two stoichiometric slabs in vacuum, at 0 K, with the film strained to the substrate. Indices are on the axes of each space group's standard setting. Each crystal was relaxed beforehand in r²SCAN+rVV10 in VASP. The learned potential PET-MAD ranked its faces and endings, and with D3 chose the arrangement, and but for magnetic metals and some other magnets set the film's thinning and inner displacements and each slab's far face, which DFT holds as they are. r²SCAN+rVV10 in our DFT code (PAW, 480 eV, dipole correction) relaxed up to 6 Å on each side of the interface, and the same atoms of each slab alone, for up to three pairs of endings. The values are those of the pair with the highest work of separation less the cost of its two cuts, which is the potential's less what the bare slabs gain in DFT. Band edges are those of the unstrained bulk crystals in HSE06, plus any spin–orbit shift from r²SCAN in VASP, lined up by the atoms' potentials in each slab's middle, and followed to the interface along any field there.", "check_against_measurements": {"summary": "The valence offsets were compared with published measurements on 103 pairs, whatever face was measured, and the conduction offsets on 40, many of them derived from measured gaps. They were 0.91 and 0.93 eV off (root mean square). Half of the valence offsets were within 0.38 eV, but 19 missed by over 1 eV, and the worst by 3.9 eV. Sorted afterwards, those with a face that is said to be made neutral by a partly filled plane, or with a warning of a field, did no better than predicting no change, and those with a gap of over 6 eV were about 1.2 eV off. The work and the dipole are unchecked. About a fifth of the library was added after this comparison: most of its magnets, ordered alloys and semimetals, every crystal of over 24 atoms, and those with Pr, Nd or a noble gas.", "properties": {"valence offset": {"bar": "missed, with a mean error in a change of 0.92 eV, against a bar of 0.35 and 1.76 for predicting no change", "least_change_taken_as_resolved": "0.95 eV"}, "conduction offset": {"bar": "missed, with a mean error in a change of 0.70 eV, against a bar of 0.35 and 1.42 for predicting no change", "least_change_taken_as_resolved": "0.95 eV"}}}, "known_limit": "Our DFT code often warns that a k-mesh, which is shifted off Γ, lacks the crystal's symmetry. For 107 bulk crystals with that warning, the HSE06 gaps were within 0.1 eV of VASP's. Its effect on the slabs is untested.", "warnings": ["Nothing tests how far the two crystals would react in time, or whether this interface could be grown. Other faces, endings or oxygen contents can give very different values."], "substrate": {"formula": "ZnCN2", "space_group": "I-42d", "lattice_lengths_A": [8.693, 8.693, 5.449], "face": "(110)", "cells_in_the_ending": 1, "outer_planes_before_relaxing": "N, ZnC at 0.5 Å, N₂ at 0.8 Å, ZnC at 1.1 Å", "on_the_relaxed_bare_face": "each element's outermost atom lies at a depth of 0.0 Å for N, 0.3 Å for C and 0.9 Å for Zn", "hse06_gap_eV": 4.92, "r2scan_rvv10_gap_without_spin_orbit_coupling_eV": 3.79, "spin_orbit_coupling_included": true, "bare_ionisation_energy_eV": 7.4, "bare_electron_affinity_eV": 2.48}, "film": {"formula": "La2O3", "space_group": "P-3m1", "lattice_lengths_A": [3.924, 3.924, 6.077], "face": "(0001)", "cells_in_the_ending": 1, "outer_planes_before_relaxing": "O, La at 0.7 Å, O at 2.1 Å", "on_the_relaxed_bare_face": "each element's outermost atom lies at a depth of 0.0 Å for O and 0.7 Å for La", "note": "The lattice lengths are the unstrained crystal's, and the bare levels the strained film's.", "hse06_gap_eV": 5.27, "r2scan_rvv10_gap_without_spin_orbit_coupling_eV": 4.18, "spin_orbit_coupling_included": true, "bare_ionisation_energy_eV": 6.7, "bare_electron_affinity_eV": 1.42}, "fit": "8 cells of La₂O₃(0001) on 3 of ZnCN₂(110), with [1-100] along [1-1-1], in 100.5 Å² and 264 atoms; the film is strained by −1.1% and −4.8% in the plane and +3.8% along its normal", "values": {"valence_offset_eV": -0.03, "conduction_offset_eV": 0.32, "work_of_separation_J_per_m2": 0.8, "shortest_distance_across_A": 1.95, "interface_dipole_eV": -0.73, "alignment": "between types I and II, as the two valence edges are nearly level"}, "standard_errors": {}, "definitions": {"valence_offset_eV": "The film's valence edge less the substrate's.", "conduction_offset_eV": "The film's conduction edge less the substrate's.", "work_of_separation_J_per_m2": "The energy to part the interface into two relaxed slabs, with the film still strained.", "shortest_distance_across_A": "The shortest distance between an atom of the substrate and one of the film.", "interface_dipole_eV": "How far joining raises the film's levels against the substrate's, from where a common vacuum level puts them."}, "search": ["the learned potential PET-MAD, with D3's dispersion, relaxed 32 placings, and has a work of separation of 0.86 J/m² for this one", "ZnCN₂ ends, before relaxing and in one cell of its face, in N, ZnC at 0.5 Å, N₂ at 0.8 Å, ZnC at 1.1 Å", "La₂O₃ ends, before relaxing and in one cell of its face, in O, La at 0.7 Å, O at 2.1 Å"], "other_endings": [], "bonding": "shortest distance across 1.95 Å (O–Zn, the film's atom first); contacts within 1.17 times their covalent radii and 0.7 Å of both atoms' shortest: O–Zn 3.0 per nm² at 1.95–1.97 Å, La–N 7.0 per nm² at 2.82–3.11 Å, La–C 3.0 per nm² at 2.88–3.24 Å, La–Zn 1.0 per nm² at 3.69 Å", "structure": {"cell_A": [[-2.725, 6.147, 0.0], [-13.623, -6.147, 0.0], [0.0, 0.0, 50.4]], "symbols": "N C Zn N N Zn C N N C Zn N N Zn C N N C Zn N N Zn C N N C Zn N N Zn C N N C Zn N N Zn C N N C Zn N N Zn C N N C Zn N N Zn C N N C Zn N N Zn C N N C Zn N N Zn C N N C Zn N N Zn C N N C Zn N N Zn C N N C Zn N N Zn C N N C Zn N N Zn C N N C Zn N N Zn C N N C Zn N N Zn C N N C Zn N N Zn C N N C Zn N N Zn C N N C Zn N N Zn C N O La O La O O La O La O O La O La O O La O La O O La O La O O La O La O O La O La O O La O La O O La O La O O La O La O O La O La O O La O La O O La O La O O La O La O O La O La O O La O La O O La O La O O La O La O O La O La O O La O La O O La O La O O La O La O O La O La O O La O La O", "substrate_atoms": 144, "positions_from_the_learned_potential_A": [[-7.2, 1.43, 7.41], [-6.1, 1.83, 7.64], [-4.85, 4.11, 8.23], [-4.94, 2.26, 7.85], [-3.66, -0.87, 8.16], [-8.86, 1.15, 8.29], [-4.78, -1.21, 8.52], [-5.88, -1.47, 8.95], [-8.66, 1.42, 10.34], [-7.54, 1.14, 10.74], [-3.4, 4.97, 10.94], [-6.42, 0.79, 11.09], [-5.02, 3.85, 11.19], [-4.78, 1.84, 11.43], [-6.13, 4.22, 11.55], [-4.51, -1.6, 11.95], [-9.97, 1.61, 13.42], [-8.85, 1.95, 13.8], [-4.77, -1.82, 13.93], [-7.74, 2.33, 14.14], [-3.65, 5.41, 14.29], [-6.13, 1.26, 14.49], [-4.77, 5.02, 14.63], [-5.88, 4.69, 15.01], [-5.88, 1.46, 16.49], [-10.22, 1.13, 16.88], [-3.41, -1.26, 17.01], [-9.1, 0.74, 17.21], [-7.74, 3.81, 17.36], [-7.49, 1.82, 17.57], [-6.13, -1.95, 17.7], [-4.52, 4.53, 18.08], [-7.2, 1.56, 19.53], [-6.12, 1.91, 19.95], [-4.8, 4.31, 20.05], [-5.03, 2.32, 20.33], [-3.68, -0.76, 20.48], [-8.84, 1.18, 20.54], [-4.79, -1.17, 20.8], [-5.9, -1.53, 21.17], [-8.47, 1.48, 22.49], [-7.41, 1.07, 22.93], [-3.41, 5.0, 23.03], [-6.34, 0.64, 23.35], [-5.03, 3.97, 23.5], [-4.85, 1.93, 23.68], [-6.17, 4.25, 23.85], [-4.57, -1.74, 24.29], [-1.75, 1.43, 7.41], [-14.28, -4.32, 7.64], [-13.02, -2.03, 8.23], [-13.12, -3.89, 7.85], [-14.56, -0.87, 8.16], [-3.41, 1.15, 8.29], [-15.68, -1.21, 8.52], [-3.16, 4.68, 8.95], [-3.21, 1.42, 10.34], [-2.09, 1.14, 10.74], [-11.58, -1.18, 10.94], [-0.97, 0.79, 11.09], [-13.19, -2.3, 11.19], [-12.96, -4.31, 11.43], [-14.3, -1.92, 11.55], [-15.4, -1.6, 11.95], [-4.52, 1.61, 13.42], [-3.41, 1.95, 13.8], [-2.04, 4.33, 13.93], [-2.29, 2.33, 14.14], [-11.83, -0.74, 14.29], [-0.68, 1.26, 14.49], [-12.94, -1.13, 14.63], [-14.06, -1.46, 15.01], [-14.06, -4.69, 16.49], [-4.77, 1.13, 16.88], [-14.3, -1.26, 17.01], [-3.65, 0.74, 17.21], [-2.29, 3.81, 17.36], [-2.04, 1.82, 17.57], [-3.41, 4.2, 17.7], [-12.69, -1.61, 18.08], [-1.8, 1.62, 19.6], [-14.3, -4.23, 19.98], [-12.94, -1.88, 20.06], [-13.18, -3.87, 20.31], [-14.54, -0.78, 20.43], [-3.41, 1.23, 20.66], [-15.67, -1.13, 20.73], [-3.18, 4.73, 21.09], [-3.2, 1.49, 22.71], [-2.07, 1.2, 23.05], [-11.64, -1.23, 23.13], [-0.93, 0.85, 23.33], [-13.25, -2.37, 23.41], [-12.84, -4.33, 23.6], [-14.37, -1.98, 23.74], [-15.46, -1.62, 24.14], [-12.65, 1.43, 7.41], [-11.55, 1.83, 7.64], [-7.57, -2.03, 8.23], [-10.39, 2.26, 7.85], [-9.11, -0.87, 8.16], [-11.58, -4.99, 8.29], [-10.23, -1.21, 8.52], [-11.33, -1.47, 8.95], [-11.38, -4.73, 10.34], [-12.99, 1.14, 10.74], [-6.13, -1.18, 10.94], [-11.87, 0.79, 11.09], [-7.75, -2.3, 11.19], [-10.23, 1.84, 11.43], [-8.85, -1.92, 11.55], [-9.96, -1.6, 11.95], [-12.69, -4.53, 13.42], [-11.58, -4.2, 13.8], [-10.22, -1.82, 13.93], [-10.46, -3.81, 14.14], [-6.38, -0.74, 14.29], [-11.58, 1.26, 14.49], [-7.49, -1.13, 14.63], [-8.61, -1.46, 15.01], [-11.33, 1.46, 16.49], [-12.94, -5.02, 16.88], [-8.85, -1.26, 17.01], [-14.55, 0.74, 17.21], [-10.46, -2.33, 17.36], [-10.22, -4.33, 17.57], [-11.58, -1.95, 17.7], [-7.24, -1.61, 18.08], [-12.68, 1.6, 19.55], [-11.57, 1.91, 19.94], [-7.49, -1.89, 20.05], [-10.45, 2.27, 20.28], [-9.1, -0.82, 20.47], [-11.54, -4.94, 20.62], [-10.23, -1.14, 20.78], [-11.37, -1.4, 21.15], [-11.18, -4.73, 22.62], [-12.81, 1.15, 23.08], [-6.14, -1.37, 23.13], [-11.71, 0.79, 23.51], [-7.67, -2.43, 23.86], [-9.95, 1.7, 23.74], [-8.89, -2.17, 23.88], [-10.05, -1.92, 24.08], [-14.38, -0.84, 42.99], [-1.98, 3.49, 42.29], [-13.49, -2.85, 40.7], [-14.43, -0.76, 39.15], [-2.03, 3.56, 38.43], [-14.43, -0.75, 36.66], [-2.03, 3.57, 35.96], [-13.51, -2.81, 34.4], [-14.44, -0.74, 32.84], [-2.04, 3.58, 32.14], [-14.49, -0.78, 30.33], [-2.03, 3.54, 29.57], [-13.22, -2.88, 28.15], [-14.56, -0.49, 26.56], [-2.15, 3.74, 27.05], [-4.16, 3.77, 42.99], [-5.39, 1.95, 42.29], [-3.27, 1.76, 40.7], [-4.21, 3.85, 39.15], [-5.43, 2.02, 38.43], [-4.21, 3.86, 36.66], [-5.44, 2.03, 35.96], [-3.3, 1.8, 34.4], [-4.22, 3.87, 32.84], [-5.45, 2.04, 32.14], [-4.18, 3.87, 30.31], [-5.45, 2.05, 29.63], [-3.44, 1.52, 28.17], [-4.32, 4.08, 26.45], [-5.28, 2.1, 25.61], [-1.1, 1.47, 42.99], [-2.32, -0.36, 42.29], [-2.93, 5.61, 40.7], [-1.15, 1.54, 39.15], [-2.37, -0.28, 38.43], [-1.15, 1.55, 36.66], [-2.37, -0.28, 35.96], [-2.96, 5.64, 34.4], [-1.16, 1.56, 32.84], [-2.38, -0.27, 32.14], [-1.19, 1.6, 30.4], [-2.4, -0.23, 29.65], [-0.39, 0.05, 27.97], [-1.21, 1.68, 26.52], [-2.45, -0.07, 25.79], [-7.57, 2.24, 42.99], [-8.79, 0.41, 42.29], [-6.68, 0.23, 40.7], [-7.62, 2.31, 39.15], [-8.84, 0.49, 38.43], [-7.62, 2.32, 36.66], [-8.84, 0.49, 35.96], [-6.7, 0.26, 34.4], [-7.63, 2.33, 32.84], [-8.85, 0.5, 32.14], [-7.6, 2.39, 30.42], [-8.88, 0.56, 29.66], [-6.98, 0.75, 27.88], [-7.69, 2.53, 26.49], [-9.13, 1.0, 25.42], [-4.5, -0.07, 42.99], [-5.73, -1.89, 42.29], [-6.34, 4.07, 40.7], [-4.55, 0.01, 39.15], [-5.77, -1.82, 38.43], [-4.56, 0.02, 36.66], [-5.78, -1.81, 35.96], [-6.36, 4.1, 34.4], [-4.56, 0.03, 32.84], [-5.79, -1.8, 32.14], [-4.63, -0.03, 30.32], [-5.81, -1.88, 29.55], [-6.14, 4.06, 27.98], [-4.59, 0.13, 26.58], [-6.06, -1.65, 26.88], [-10.97, 0.7, 42.99], [-12.2, -1.12, 42.29], [-10.08, -1.31, 40.7], [-11.02, 0.78, 39.15], [-12.24, -1.05, 38.43], [-11.03, 0.78, 36.66], [-12.25, -1.04, 35.96], [-10.11, -1.28, 34.4], [-11.03, 0.8, 32.84], [-12.26, -1.03, 32.14], [-11.09, 0.82, 30.42], [-12.28, -1.02, 29.67], [-10.2, -0.81, 27.97], [-11.18, 0.95, 26.63], [-12.45, -0.85, 25.88], [-7.91, -1.61, 42.99], [-9.13, -3.43, 42.29], [-9.74, 2.53, 40.7], [-7.96, -1.53, 39.15], [-9.18, -3.36, 38.43], [-7.96, -1.52, 36.66], [-9.18, -3.35, 35.96], [-9.77, 2.56, 34.4], [-7.97, -1.51, 32.84], [-9.19, -3.34, 32.14], [-7.95, -1.54, 30.26], [-9.16, -3.36, 29.56], [-9.68, 2.29, 28.3], [-8.19, -1.09, 26.44], [-9.22, -3.06, 26.75], [-11.31, -3.14, 42.99], [-12.54, -4.97, 42.29], [-13.15, 1.0, 40.7], [-11.36, -3.07, 39.15], [-12.58, -4.89, 38.43], [-11.37, -3.06, 36.66], [-12.59, -4.89, 35.96], [-13.17, 1.03, 34.4], [-11.37, -3.05, 32.84], [-12.6, -4.88, 32.14], [-11.3, -3.0, 30.37], [-12.6, -4.81, 29.65], [-13.33, 0.93, 28.12], [-11.49, -2.79, 26.5], [-12.6, -4.63, 25.53]], "relaxed_positions_A": [[-7.2, 1.43, 7.41], [-6.1, 1.83, 7.64], [-4.85, 4.11, 8.23], [-4.94, 2.26, 7.85], [-3.66, -0.87, 8.16], [-8.86, 1.15, 8.29], [-4.78, -1.21, 8.52], [-5.88, -1.47, 8.95], [-8.66, 1.42, 10.34], [-7.54, 1.14, 10.74], [-3.4, 4.97, 10.94], [-6.42, 0.79, 11.09], [-5.02, 3.85, 11.19], [-4.78, 1.84, 11.43], [-6.13, 4.22, 11.55], [-4.51, -1.6, 11.95], [-9.97, 1.61, 13.42], [-8.85, 1.95, 13.8], [-4.77, -1.82, 13.93], [-7.74, 2.33, 14.14], [-3.65, 5.41, 14.29], [-6.13, 1.26, 14.49], [-4.77, 5.02, 14.63], [-5.88, 4.69, 15.01], [-5.88, 1.46, 16.49], [-10.22, 1.13, 16.88], [-3.41, -1.26, 17.01], [-9.1, 0.74, 17.21], [-7.74, 3.81, 17.36], [-7.49, 1.82, 17.57], [-6.13, -1.95, 17.7], [-4.52, 4.53, 18.08], [-7.2, 1.56, 19.53], [-6.11, 1.93, 19.94], [-4.8, 4.34, 20.07], [-5.02, 2.34, 20.31], [-3.69, -0.73, 20.46], [-8.84, 1.2, 20.56], [-4.79, -1.15, 20.79], [-5.89, -1.53, 21.17], [-8.46, 1.5, 22.5], [-7.39, 1.08, 22.91], [-3.42, 5.01, 23.06], [-6.31, 0.64, 23.31], [-5.01, 3.95, 23.48], [-4.83, 1.93, 23.72], [-6.16, 4.23, 23.85], [-4.55, -1.75, 24.3], [-1.75, 1.43, 7.41], [-14.28, -4.32, 7.64], [-13.02, -2.03, 8.23], [-13.12, -3.89, 7.85], [-14.56, -0.87, 8.16], [-3.41, 1.15, 8.29], [-15.68, -1.21, 8.52], [-3.16, 4.68, 8.95], [-3.21, 1.42, 10.34], [-2.09, 1.14, 10.74], [-11.58, -1.18, 10.94], [-0.97, 0.79, 11.09], [-13.19, -2.3, 11.19], [-12.96, -4.31, 11.43], [-14.3, -1.92, 11.55], [-15.4, -1.6, 11.95], [-4.52, 1.61, 13.42], [-3.41, 1.95, 13.8], [-2.04, 4.33, 13.93], [-2.29, 2.33, 14.14], [-11.83, -0.74, 14.29], [-0.68, 1.26, 14.49], [-12.94, -1.13, 14.63], [-14.06, -1.46, 15.01], [-14.06, -4.69, 16.49], [-4.77, 1.13, 16.88], [-14.3, -1.26, 17.01], [-3.65, 0.74, 17.21], [-2.29, 3.81, 17.36], [-2.04, 1.82, 17.57], [-3.41, 4.2, 17.7], [-12.69, -1.61, 18.08], [-1.8, 1.62, 19.59], [-14.29, -4.22, 19.96], [-12.94, -1.85, 20.09], [-13.17, -3.85, 20.28], [-14.55, -0.76, 20.4], [-3.41, 1.27, 20.68], [-15.68, -1.11, 20.72], [-3.18, 4.74, 21.09], [-3.2, 1.51, 22.7], [-2.05, 1.21, 23.03], [-11.65, -1.22, 23.23], [-0.91, 0.86, 23.28], [-13.25, -2.37, 23.37], [-12.82, -4.32, 23.64], [-14.36, -1.96, 23.71], [-15.44, -1.55, 24.11], [-12.65, 1.43, 7.41], [-11.55, 1.83, 7.64], [-7.57, -2.03, 8.23], [-10.39, 2.26, 7.85], [-9.11, -0.87, 8.16], [-11.58, -4.99, 8.29], [-10.23, -1.21, 8.52], [-11.33, -1.47, 8.95], [-11.38, -4.73, 10.34], [-12.99, 1.14, 10.74], [-6.13, -1.18, 10.94], [-11.87, 0.79, 11.09], [-7.75, -2.3, 11.19], [-10.23, 1.84, 11.43], [-8.85, -1.92, 11.55], [-9.96, -1.6, 11.95], [-12.69, -4.53, 13.42], [-11.58, -4.2, 13.8], [-10.22, -1.82, 13.93], [-10.46, -3.81, 14.14], [-6.38, -0.74, 14.29], [-11.58, 1.26, 14.49], [-7.49, -1.13, 14.63], [-8.61, -1.46, 15.01], [-11.33, 1.46, 16.49], [-12.94, -5.02, 16.88], [-8.85, -1.26, 17.01], [-14.55, 0.74, 17.21], [-10.46, -2.33, 17.36], [-10.22, -4.33, 17.57], [-11.58, -1.95, 17.7], [-7.24, -1.61, 18.08], [-12.68, 1.6, 19.55], [-11.56, 1.92, 19.93], [-7.5, -1.86, 20.07], [-10.44, 2.29, 20.25], [-9.11, -0.79, 20.46], [-11.54, -4.92, 20.64], [-10.24, -1.12, 20.79], [-11.37, -1.38, 21.18], [-11.18, -4.71, 22.61], [-12.79, 1.16, 23.05], [-6.12, -1.38, 23.16], [-11.69, 0.82, 23.47], [-7.65, -2.43, 23.84], [-9.93, 1.71, 23.78], [-8.87, -2.16, 23.86], [-10.02, -1.88, 24.07], [-14.37, -0.84, 43.04], [-1.97, 3.49, 42.34], [-13.47, -2.85, 40.75], [-14.42, -0.76, 39.2], [-2.01, 3.56, 38.48], [-14.42, -0.75, 36.71], [-2.02, 3.57, 36.01], [-13.5, -2.81, 34.45], [-14.43, -0.74, 32.89], [-2.03, 3.58, 32.19], [-14.47, -0.77, 30.35], [-2.02, 3.56, 29.6], [-13.24, -2.86, 28.18], [-14.53, -0.52, 26.57], [-2.12, 3.71, 26.96], [-4.15, 3.77, 43.04], [-5.38, 1.95, 42.34], [-3.26, 1.76, 40.75], [-4.2, 3.85, 39.2], [-5.42, 2.02, 38.48], [-4.2, 3.86, 36.71], [-5.43, 2.03, 36.01], [-3.28, 1.8, 34.45], [-4.21, 3.87, 32.89], [-5.43, 2.04, 32.19], [-4.17, 3.88, 30.33], [-5.44, 2.05, 29.68], [-3.42, 1.56, 28.18], [-4.31, 4.05, 26.51], [-5.29, 2.08, 25.63], [-1.08, 1.47, 43.04], [-2.31, -0.36, 42.34], [-2.92, 5.61, 40.75], [-1.13, 1.54, 39.2], [-2.35, -0.28, 38.48], [-1.14, 1.55, 36.71], [-2.36, -0.28, 36.01], [-2.94, 5.64, 34.45], [-1.14, 1.56, 32.89], [-2.37, -0.27, 32.19], [-1.18, 1.61, 30.42], [-2.39, -0.23, 29.7], [-0.36, -0.03, 28.02], [-1.19, 1.65, 26.59], [-2.42, -0.09, 25.82], [-7.55, 2.24, 43.04], [-8.78, 0.41, 42.34], [-6.66, 0.23, 40.75], [-7.6, 2.31, 39.2], [-8.83, 0.49, 38.48], [-7.61, 2.32, 36.71], [-8.83, 0.49, 36.01], [-6.69, 0.26, 34.45], [-7.62, 2.33, 32.89], [-8.84, 0.5, 32.19], [-7.59, 2.39, 30.44], [-8.86, 0.56, 29.71], [-6.93, 0.73, 27.93], [-7.67, 2.5, 26.53], [-9.11, 0.98, 25.43], [-4.49, -0.07, 43.04], [-5.72, -1.89, 42.34], [-6.32, 4.07, 40.75], [-4.54, 0.01, 39.2], [-5.76, -1.82, 38.48], [-4.54, 0.02, 36.71], [-5.77, -1.81, 36.01], [-6.35, 4.1, 34.45], [-4.55, 0.03, 32.89], [-5.77, -1.8, 32.19], [-4.61, -0.03, 30.34], [-5.79, -1.87, 29.6], [-6.16, 4.08, 28.02], [-4.57, 0.11, 26.63], [-6.05, -1.66, 26.84], [-10.96, 0.7, 43.04], [-12.19, -1.12, 42.34], [-10.07, -1.31, 40.75], [-11.01, 0.78, 39.2], [-12.23, -1.05, 38.48], [-11.01, 0.78, 36.71], [-12.24, -1.04, 36.01], [-10.1, -1.28, 34.45], [-11.02, 0.8, 32.89], [-12.25, -1.03, 32.19], [-11.08, 0.82, 30.43], [-12.27, -1.03, 29.72], [-10.19, -0.9, 28.01], [-11.15, 0.92, 26.7], [-12.4, -0.88, 25.86], [-7.89, -1.61, 43.04], [-9.12, -3.43, 42.34], [-9.73, 2.53, 40.75], [-7.94, -1.53, 39.2], [-9.17, -3.36, 38.48], [-7.95, -1.52, 36.71], [-9.17, -3.35, 36.01], [-9.75, 2.56, 34.45], [-7.96, -1.51, 32.89], [-9.18, -3.34, 32.19], [-7.94, -1.54, 30.29], [-9.15, -3.35, 29.63], [-9.67, 2.28, 28.3], [-8.17, -1.12, 26.45], [-9.19, -3.1, 26.63], [-11.3, -3.14, 43.04], [-12.53, -4.97, 42.34], [-13.13, 1.0, 40.75], [-11.35, -3.07, 39.2], [-12.57, -4.89, 38.48], [-11.35, -3.06, 36.71], [-12.58, -4.89, 36.01], [-13.16, 1.03, 34.45], [-11.36, -3.05, 32.89], [-12.59, -4.88, 32.19], [-11.3, -3.01, 30.4], [-12.59, -4.82, 29.71], [-13.32, 0.96, 28.12], [-11.45, -2.82, 26.57], [-12.6, -4.64, 25.55]], "largest_force_eV_per_A": 0.203}, "notes_on_the_results": {"warnings": ["In the slab of La₂O₃, the elements' potentials have shifted from the bulk's by amounts that differ by 0.29 eV, and their mean places its edges."]}, "run_times": ["structure search with the learned potential PET-MAD and D3 (264 atoms): 794 s on 16 vCPUs (AMD EPYC).", "r²SCAN+rVV10 potentials and edges of a bulk crystal in our DFT code, 2 runs (5 to 16 atoms): 6 to 10 s each on 16 vCPUs (AMD EPYC).", "HSE06 band edges of a bulk crystal in our DFT code, 2 runs (5 to 16 atoms): 7 to 15 s each on 16 vCPUs (AMD EPYC).", "r²SCAN+rVV10 relaxation of a slab in our DFT code, 3 runs (120 to 264 atoms): 125 to 1,875 s each on 16 vCPUs (AMD EPYC).", "r²SCAN+rVV10 single point of a slab in our DFT code, 3 runs (120 to 264 atoms): 75 to 587 s each on 16 vCPUs (AMD EPYC, Intel Xeon)."]}